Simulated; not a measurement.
{"material": "C2/c Bi₂Se₃O₁₀(11-1) on R-3m GeSb₂Te₄(0001)", "family": "junctions of semiconductors and insulators", "design": {"substrate": "GeSb2Te4", "film": "Bi2Se3O10", "fit": 1}, "method": "One abrupt interface between two stoichiometric slabs in vacuum, at 0 K, with the film strained to the substrate. Indices are on the axes of each space group's standard setting. Each crystal was relaxed beforehand in r²SCAN+rVV10 in VASP. The learned potential PET-MAD ranked its faces and endings, and with D3 chose the arrangement, and but for magnetic metals and some other magnets set the film's thinning and inner displacements and each slab's far face, which DFT holds as they are. r²SCAN+rVV10 in our DFT code (PAW, 480 eV, dipole correction) relaxed up to 6 Å on each side of the interface, and the same atoms of each slab alone, for up to three pairs of endings. The values are those of the pair with the highest work of separation less the cost of its two cuts, which is the potential's less what the bare slabs gain in DFT. Band edges are those of the unstrained bulk crystals in HSE06, plus any spin–orbit shift, lined up by the atoms' potentials in each slab's middle, and followed to the interface along any field there. The spin–orbit shifts of GeSb₂Te₄ and Bi₂Se₃O₁₀ are HSE06's own, on that build. They're how far the whole zone's edges move, against the mean potential, when the coupling is turned on.", "check_against_measurements": {"summary": "The valence offsets were compared with published measurements on 103 pairs, whatever face was measured, and the conduction offsets on 40, many of them derived from measured gaps. They were 0.91 and 0.93 eV off (root mean square). Half of the valence offsets were within 0.38 eV, but 19 missed by over 1 eV, and the worst by 3.9 eV. Sorted afterwards, those with a face that is said to be made neutral by a partly filled plane, or with a warning of a field, did no better than predicting no change, and those with a gap of over 6 eV were about 1.2 eV off. The work and the dipole are unchecked. About a fifth of the library was added after this comparison: most of its magnets, ordered alloys and semimetals, every crystal of over 24 atoms, and those with Pr, Nd or a noble gas.", "properties": {"valence offset": {"bar": "missed, with a mean error in a change of 0.92 eV, against a bar of 0.35 and 1.76 for predicting no change", "least_change_taken_as_resolved": "0.95 eV"}, "conduction offset": {"bar": "missed, with a mean error in a change of 0.70 eV, against a bar of 0.35 and 1.42 for predicting no change", "least_change_taken_as_resolved": "0.95 eV"}}}, "known_limit": "Our DFT code often warns that a k-mesh, which is shifted off Γ, lacks the crystal's symmetry. For 107 bulk crystals with that warning, the HSE06 gaps were within 0.1 eV of VASP's. Its effect on the slabs is untested.", "warnings": ["GeSb₂Te₄ is a small ordered cell, which stands for a crystal whose mixed atoms are usually disordered. Its gap and band edges may differ from a random one's by a few tenths of an eV.", "Only those faces of Bi₂Se₃O₁₀ that have small cells were tried, so it may have one of lower energy.", "Nothing tests how far the two crystals would react in time, or whether this interface could be grown. Other faces, endings or oxygen contents can give very different values."], "caution": "Some of these results are doubtful; see the notes after them.", "substrate": {"formula": "GeSb2Te4", "space_group": "R-3m", "lattice_lengths_A": [4.26, 4.26, 41.25], "face": "(0001)", "cells_in_the_ending": 1, "outer_planes_before_relaxing": "Te, Sb at 1.7 Å", "on_the_relaxed_bare_face": "each element's outermost atom lies at a depth of 0.0 Å for Te, 1.7 Å for Sb and 5.4 Å for Ge", "hse06_gap_eV": 0.12, "r2scan_rvv10_gap_without_spin_orbit_coupling_eV": 0.31, "spin_orbit_coupling_included": true, "bare_ionisation_energy_eV": 4.61, "bare_electron_affinity_eV": 4.48}, "film": {"formula": "Bi2Se3O10", "space_group": "C2/c", "lattice_lengths_A": [15.754, 7.417, 8.029], "face": "(11-1)", "cells_in_the_ending": 1, "outer_planes_before_relaxing": "O, O at 0.9 Å, Se at 1.3 Å, BiO₂ at 1.9 Å (the cut goes through a plane of BiO₃, and leaves it partly filled, with O)", "on_the_relaxed_bare_face": "each element's outermost atom lies at a depth of 0.0 Å for O, 0.6 Å for Se and 1.3 Å for Bi", "note": "The lattice lengths are the unstrained crystal's, and the bare levels the strained film's.", "hse06_gap_eV": 4.45, "r2scan_rvv10_gap_without_spin_orbit_coupling_eV": 3.95, "spin_orbit_coupling_included": true, "bare_ionisation_energy_eV": 7.97, "bare_electron_affinity_eV": 3.52}, "fit": "2 cells of Bi₂Se₃O₁₀(11-1) on 10 of GeSb₂Te₄(0001), with [1-10] along [1-210], in 157.2 Å² and 380 atoms; the film is strained by +2.4% and −3.8% in the plane and +0.9% along its normal", "values": {"valence_offset_eV": -3.51, "conduction_offset_eV": 0.81, "work_of_separation_J_per_m2": 0.16, "shortest_distance_across_A": 2.92, "interface_dipole_eV": -0.15, "alignment": "straddling (type I), with the lower conduction edge in GeSb₂Te₄ and the higher valence edge in GeSb₂Te₄"}, "standard_errors": {"work_of_separation_J_per_m2": 0.03, "valence_offset_eV": 0.17, "conduction_offset_eV": 0.17, "interface_dipole_eV": 0.18}, "definitions": {"valence_offset_eV": "The film's valence edge less the substrate's.", "conduction_offset_eV": "The film's conduction edge less the substrate's.", "work_of_separation_J_per_m2": "The energy to part the interface into two relaxed slabs, with the film still strained.", "shortest_distance_across_A": "The shortest distance between an atom of the substrate and one of the film.", "interface_dipole_eV": "How far joining raises the film's levels against the substrate's, from where a common vacuum level puts them.", "standard_errors": "Rough allowances for tied endings, a field in a slab, charge in r²SCAN's bands or a semimetal's gap on the k-mesh. They aren't statistical, and leave out the method's own error."}, "search": ["the learned potential PET-MAD, with D3's dispersion, relaxed 32 placings of 2 pairs of endings, and has a work of separation of 0.25 J/m² for this one", "GeSb₂Te₄ ends, before relaxing and in one cell of its face, in Te, Sb at 1.7 Å", "Bi₂Se₃O₁₀ ends, before relaxing and in one cell of its face, in O, O at 0.9 Å, Se at 1.3 Å, BiO₂ at 1.9 Å (the cut goes through a plane of BiO₃, and leaves it partly filled, with O)"], "other_endings": ["in the same DFT with Bi₂Se₃O₁₀ ending in O, BiSeO at 1.4 Å, SeO₃ at 2.0 Å, O₃ at 2.4 Å, which ranks 0.02 J/m² behind: valence offset −3.17 eV, conduction offset +1.15 eV, dipole +0.21 eV and work of separation 0.21 J/m², with a bare ionisation energy of 7.98 eV for Bi₂Se₃O₁₀ and O–Te nearest across (its joined cell's furthest atom, of O, moved 1.29 Å; less sure, for a rearranged joined cell and a rearranged bare slab)", "another pair of endings ties with the first, in this ranking or in the potential's alone, so its values could have come first"], "bonding": "shortest distance across 2.92 Å (O–Te, the film's atom first); contacts within 1.17 times their covalent radii and 0.7 Å of both atoms' shortest: none", "structure": {"cell_A": [[-8.52, 0.0, 0.0], [-2.13, -18.446, 0.0], [0.0, 0.0, 64.0]], "symbols": "Te Sb Te Ge Te Sb Te Te Sb Te Ge Te Sb Te Te Sb Te Ge Te Sb Te Te Sb Te Ge Te Sb Te Te Sb Te Ge Te Sb Te Te Sb Te Ge Te Sb Te Te Sb Te Ge Te Sb Te Te Sb Te Ge Te Sb Te Te Sb Te Ge Te Sb Te Te Sb Te Ge Te Sb Te Te Sb Te Ge Te Sb Te Te Sb Te Ge Te Sb Te Te Sb Te Ge Te Sb Te Te Sb Te Ge Te Sb Te Te Sb Te Ge Te Sb Te Te Sb Te Ge Te Sb Te Te Sb Te Ge Te Sb Te Te Sb Te Ge Te Sb Te Te Sb Te Ge Te Sb Te Te Sb Te Ge Te Sb Te O O Se Bi O O O Se O O O O Se Bi O O Bi Se O O O O Se O O O Bi O Se O O Se O Bi O O O Se O O O O Se Bi O O Bi Se O O O O Se O O O Bi O Se O O Se O Bi O O O Se O O O O Se Bi O O Bi Se O O O O Se O O O Bi O Se O O Se O Bi O O O Se O O O O Se Bi O O Bi Se O O O O Se O O O Bi Se O O O O Se Bi O O O Se O O O O Se Bi O O Bi Se O O O O Se O O O Bi O Se O O Se O Bi O O O Se O O O O Se Bi O O Bi Se O O O O Se O O O Bi O Se O O Se O Bi O O O Se O O O O Se Bi O O Bi Se O O O O Se O O O Bi O Se O O Se O Bi O O O Se O O O O Se Bi O O Bi Se O O O O Se O O O Bi Se O O", "substrate_atoms": 140, "positions_from_the_learned_potential_A": [[-8.52, -12.3, 7.56], [-6.38, -13.52, 9.26], [-8.52, -14.75, 11.27], [-8.52, -12.3, 12.93], [-6.39, -13.53, 14.62], [-6.39, -11.07, 16.63], [-8.52, -12.3, 18.33], [-6.39, -13.53, 21.28], [-8.52, -14.76, 22.98], [-8.52, -12.3, 24.99], [-6.39, -13.53, 26.68], [-6.41, -11.07, 28.31], [-8.56, -12.28, 30.32], [-6.42, -13.57, 31.96], [-4.26, -12.3, 7.56], [-2.12, -13.52, 9.26], [-4.26, -14.75, 11.27], [-4.26, -12.3, 12.93], [-2.13, -13.53, 14.62], [-2.13, -11.07, 16.63], [-4.26, -12.3, 18.33], [-2.13, -13.53, 21.28], [-4.26, -14.76, 22.98], [-4.26, -12.3, 24.99], [-2.13, -13.53, 26.68], [-2.14, -11.06, 28.32], [-4.24, -12.29, 30.37], [-2.16, -13.51, 32.06], [-6.39, -8.61, 7.56], [-4.25, -9.84, 9.26], [-6.39, -11.06, 11.27], [-6.39, -8.61, 12.93], [-4.26, -9.84, 14.62], [-4.26, -7.38, 16.63], [-6.39, -8.61, 18.33], [-4.26, -9.84, 21.28], [-6.39, -11.07, 22.98], [-6.39, -8.61, 24.99], [-4.26, -9.84, 26.68], [-4.27, -7.37, 28.32], [-6.39, -8.58, 30.36], [-4.25, -9.78, 32.04], [-8.52, -4.92, 7.56], [-6.38, -6.15, 9.26], [-8.52, -7.38, 11.27], [-8.52, -4.92, 12.93], [-6.39, -6.15, 14.62], [-6.39, -3.69, 16.63], [-8.52, -4.92, 18.33], [-6.39, -6.15, 21.28], [-8.52, -7.38, 22.98], [-8.52, -4.92, 24.99], [-6.39, -6.15, 26.68], [-6.34, -3.7, 28.27], [-8.49, -4.89, 30.34], [-6.41, -6.13, 32.04], [-2.13, -8.61, 7.56], [-8.51, -9.84, 9.26], [-2.13, -11.06, 11.27], [-2.13, -8.61, 12.93], [-8.52, -9.84, 14.62], [-8.52, -7.38, 16.63], [-2.13, -8.61, 18.33], [-8.52, -9.84, 21.28], [-2.13, -11.07, 22.98], [-2.13, -8.61, 24.99], [-8.52, -9.84, 26.68], [-8.52, -7.36, 28.31], [-2.1, -8.64, 30.31], [-8.55, -9.84, 32.03], [-4.26, -4.92, 7.56], [-2.12, -6.15, 9.26], [-4.26, -7.38, 11.27], [-4.26, -4.92, 12.93], [-2.13, -6.15, 14.62], [-2.13, -3.69, 16.63], [-4.26, -4.92, 18.33], [-2.13, -6.15, 21.28], [-4.26, -7.38, 22.98], [-4.26, -4.92, 24.99], [-2.13, -6.15, 26.68], [-2.14, -3.66, 28.32], [-4.29, -4.86, 30.35], [-2.04, -6.11, 31.93], [-6.39, -1.23, 7.56], [-4.25, -2.46, 9.26], [-6.39, -3.69, 11.27], [-6.39, -1.23, 12.93], [-4.26, -2.46, 14.62], [-4.26, -0.0, 16.63], [-6.39, -1.23, 18.33], [-4.26, -2.46, 21.28], [-6.39, -3.69, 22.98], [-6.39, -1.23, 24.99], [-4.26, -2.46, 26.68], [-6.42, -18.44, 28.26], [-6.41, -1.21, 30.37], [-4.23, -2.43, 32.06], [-2.13, -1.23, 7.56], [-8.51, -2.46, 9.26], [-2.13, -3.69, 11.27], [-2.13, -1.23, 12.93], [-8.52, -2.46, 14.62], [-0.0, -0.0, 16.63], [-2.13, -1.23, 18.33], [-8.52, -2.46, 21.28], [-2.13, -3.69, 22.98], [-2.13, -1.23, 24.99], [-8.52, -2.46, 26.68], [-10.64, -18.43, 28.31], [-2.14, -1.26, 30.38], [-8.59, -2.39, 32.05], [-6.39, -15.99, 7.56], [-4.25, -17.21, 9.26], [-6.39, -18.44, 11.27], [-6.39, -15.99, 12.93], [-4.26, -17.22, 14.62], [-4.26, -14.76, 16.63], [-6.39, -15.99, 18.33], [-4.26, -17.22, 21.28], [-6.39, -18.45, 22.98], [-6.39, -15.99, 24.99], [-4.26, -17.22, 26.68], [-4.26, -14.75, 28.33], [-6.39, -16.05, 30.32], [-4.28, -17.2, 32.06], [-2.13, -15.99, 7.56], [-8.51, -17.21, 9.26], [-10.65, -18.44, 11.27], [-2.13, -15.99, 12.93], [-8.52, -17.22, 14.62], [-8.52, -14.76, 16.63], [-2.13, -15.99, 18.33], [-8.52, -17.22, 21.28], [-10.65, -18.45, 22.98], [-2.13, -15.99, 24.99], [-8.52, -17.22, 26.68], [-8.53, -14.76, 28.32], [-2.15, -16.0, 30.38], [-8.52, -17.28, 32.03], [-8.73, -5.44, 55.64], [-6.62, -2.81, 56.44], [-1.89, -5.8, 55.73], [-8.81, -3.17, 55.14], [-5.59, -0.66, 55.18], [-4.77, -17.69, 55.06], [-2.42, -4.32, 55.12], [-5.55, -2.38, 55.25], [-0.04, -0.24, 54.89], [-2.04, -6.91, 54.39], [-2.01, -1.74, 54.1], [-4.95, -6.46, 54.3], [-1.58, -0.15, 54.22], [-8.77, -17.85, 53.74], [-6.69, -2.74, 53.93], [-8.77, -3.93, 53.09], [-8.54, -6.82, 52.9], [-5.02, -5.88, 52.78], [-3.64, -17.87, 52.72], [-4.46, -4.35, 52.53], [-6.82, -17.67, 52.28], [-6.57, -5.68, 52.22], [-1.73, -3.92, 52.12], [-4.76, -1.75, 52.0], [-4.22, -7.0, 51.86], [-1.6, -5.54, 51.66], [-6.47, -3.11, 51.71], [-7.39, -0.91, 51.65], [-4.07, -0.46, 51.17], [-1.05, -3.03, 50.82], [-8.22, -7.3, 50.68], [-8.47, -0.63, 50.35], [-5.1, -0.09, 49.87], [-2.86, -7.22, 49.81], [-7.85, -4.83, 49.7], [-5.19, -3.13, 49.62], [-9.92, -17.78, 49.49], [-7.73, -6.48, 49.28], [-2.85, -4.45, 49.31], [-7.91, -1.85, 49.2], [-4.98, -5.81, 49.04], [-2.37, -1.25, 48.83], [-4.4, -4.3, 48.76], [-0.81, -3.49, 48.62], [-9.26, -6.63, 48.46], [-2.93, -7.62, 47.58], [-6.07, -1.53, 47.42], [-2.47, -0.73, 47.27], [-4.49, -3.78, 47.2], [-4.02, -17.67, 47.0], [-7.49, -3.18, 46.83], [-4.02, -0.58, 46.73], [-4.47, -7.77, 46.76], [-7.6, -5.7, 46.55], [-1.69, -1.9, 46.41], [-7.55, -0.19, 46.35], [-0.82, -7.03, 46.22], [-1.76, -4.94, 46.17], [-6.92, -4.4, 45.69], [-3.99, -6.98, 45.33], [-5.76, -2.02, 45.23], [-2.82, -4.6, 44.88], [-7.98, -4.06, 44.39], [-0.4, -1.97, 44.34], [-7.52, -18.03, 44.22], [-8.06, -7.11, 44.15], [-2.14, -3.31, 44.01], [-5.28, -1.23, 43.81], [-2.53, -17.65, 43.84], [-2.26, -5.82, 43.73], [-2.53, -0.56, 43.57], [-5.24, -5.23, 43.36], [-4.08, -17.5, 43.29], [-3.68, -7.47, 43.15], [-6.81, -1.38, 42.99], [-0.48, -2.37, 42.11], [-8.94, -5.51, 41.95], [-5.34, -4.71, 41.8], [-7.36, -7.76, 41.73], [-4.76, -3.2, 41.53], [-1.84, -7.16, 41.36], [-6.89, -4.56, 41.26], [-2.01, -2.52, 41.29], [-5.15, -0.45, 41.07], [-4.56, -5.87, 40.94], [-1.9, -4.17, 40.87], [-6.88, -1.79, 40.75], [-9.96, -18.14, 40.7], [-6.6, -17.6, 40.22], [-1.48, -1.72, 39.85], [-8.64, -6.03, 39.75], [-2.49, -17.77, 39.41], [-7.68, -17.29, 38.93], [-3.32, -5.93, 38.92], [-8.2, -3.59, 38.69], [-5.5, -1.95, 38.67], [-5.07, -7.23, 38.61], [-8.09, -5.25, 38.36], [-3.13, -3.3, 38.36], [-8.25, -0.55, 38.25], [-5.28, -4.61, 38.02], [-2.83, -0.29, 37.62], [-4.68, -3.09, 37.79], [-1.18, -2.16, 37.64], [-1.1, -5.42, 37.49], [-3.25, -6.47, 36.71], [-6.35, -0.31, 36.76], [-4.99, -18.12, 36.07], [-4.69, -2.54, 36.26], [-7.78, -7.12, 35.86], [-7.62, -1.98, 36.0], [-6.57, -17.98, 35.51], [-4.62, -6.75, 35.61], [-8.86, -4.06, 35.08], [-1.92, -0.62, 35.16], [-9.61, -17.5, 35.34], [-1.31, -6.06, 35.39], [-7.2, -3.57, 35.34], [-3.84, -6.17, 34.26], [-6.64, -3.27, 33.82], [-5.53, -14.66, 55.64], [-3.43, -12.04, 56.44], [-7.21, -15.02, 55.73], [-5.61, -12.39, 55.14], [-2.4, -9.88, 55.18], [-7.97, -8.47, 55.06], [-7.74, -13.54, 55.12], [-2.35, -11.61, 55.25], [-5.37, -9.47, 54.89], [-7.37, -16.13, 54.39], [-7.34, -10.96, 54.1], [-10.28, -15.69, 54.3], [-6.91, -9.37, 54.22], [-3.45, -8.63, 53.74], [-3.49, -11.96, 53.93], [-5.58, -13.15, 53.09], [-5.35, -16.04, 52.9], [-1.83, -15.1, 52.78], [-6.84, -8.65, 52.72], [-9.79, -13.57, 52.53], [-1.5, -8.44, 52.28], [-3.38, -14.91, 52.22], [-7.05, -13.14, 52.12], [-1.57, -10.98, 52.0], [-9.55, -16.23, 51.86], [-6.92, -14.77, 51.66], [-3.27, -12.33, 51.71], [-4.2, -10.13, 51.65], [-9.4, -9.68, 51.17], [-6.37, -12.25, 50.82], [-5.03, -16.52, 50.68], [-5.27, -9.85, 50.35], [-1.91, -9.31, 49.87], [-8.18, -16.44, 49.81], [-4.65, -14.05, 49.7], [-1.99, -12.35, 49.62], [-4.59, -8.56, 49.49], [-4.54, -15.7, 49.28], [-8.18, -13.67, 49.31], [-4.71, -11.07, 49.2], [-1.79, -15.03, 49.04], [-7.69, -10.48, 48.83], [-9.73, -13.52, 48.76], [-6.14, -12.71, 48.62], [-6.07, -15.85, 48.46], [-8.26, -16.84, 47.58], [-2.87, -10.76, 47.42], [-7.79, -9.95, 47.27], [-9.82, -13.0, 47.2], [-7.22, -8.44, 47.0], [-4.29, -12.4, 46.83], [-9.35, -9.8, 46.73], [-9.79, -16.99, 46.76], [-4.41, -14.92, 46.55], [-7.02, -11.12, 46.41], [-4.35, -9.42, 46.35], [-6.14, -16.26, 46.22], [-7.09, -14.16, 46.17], [-3.73, -13.62, 45.69], [-9.32, -16.2, 45.33], [-2.56, -11.25, 45.23], [-8.15, -13.82, 44.88], [-4.78, -13.29, 44.39], [-5.73, -11.19, 44.34], [-2.2, -8.81, 44.22], [-4.87, -16.33, 44.15], [-7.46, -12.53, 44.01], [-2.08, -10.46, 43.81], [-5.73, -8.42, 43.84], [-7.59, -15.05, 43.73], [-7.85, -9.78, 43.57], [-2.05, -14.45, 43.36], [-7.28, -8.27, 43.29], [-9.01, -16.69, 43.15], [-3.62, -10.61, 42.99], [-5.8, -11.59, 42.11], [-5.75, -14.73, 41.95], [-2.15, -13.93, 41.8], [-4.17, -16.98, 41.73], [-1.57, -12.42, 41.53], [-7.16, -16.38, 41.36], [-3.7, -13.78, 41.26], [-7.34, -11.74, 41.29], [-1.95, -9.67, 41.07], [-9.89, -15.1, 40.94], [-7.23, -13.39, 40.87], [-3.69, -11.01, 40.75], [-4.63, -8.91, 40.7], [-1.27, -8.38, 40.22], [-6.87, -10.91, 39.87], [-5.46, -15.24, 39.74], [-5.7, -8.57, 39.43], [-2.38, -8.09, 38.93], [-8.6, -15.15, 38.89], [-5.01, -12.74, 38.85], [-2.33, -11.23, 38.63], [-10.34, -16.46, 38.57], [-4.81, -14.38, 38.44], [-8.48, -12.52, 38.33], [-5.01, -9.8, 38.31], [-2.07, -13.86, 37.88], [-8.09, -9.26, 37.57], [-1.49, -12.33, 37.7], [-6.5, -11.44, 37.7], [-6.27, -14.46, 37.47], [-8.39, -15.61, 36.68], [-3.15, -9.59, 36.9], [-8.19, -8.75, 36.0], [-1.49, -11.68, 36.21], [-4.52, -16.52, 36.11], [-4.44, -11.39, 36.27], [-1.3, -8.62, 35.55], [-9.68, -15.78, 35.48], [-4.24, -13.88, 35.21], [-7.31, -9.71, 35.05], [-4.45, -8.45, 35.49], [-6.29, -15.06, 35.39], [-4.83, -12.33, 34.86], [-8.77, -15.21, 34.2], [-6.47, -12.7, 35.26]], "relaxed_positions_A": [[-8.52, -12.3, 7.56], [-6.38, -13.52, 9.26], [-8.52, -14.75, 11.27], [-8.52, -12.3, 12.93], [-6.39, -13.53, 14.62], [-6.39, -11.07, 16.63], [-8.52, -12.3, 18.33], [-6.39, -13.53, 21.28], [-8.52, -14.76, 22.98], [-8.52, -12.3, 24.99], [-6.39, -13.53, 26.68], [-6.4, -11.08, 28.36], [-8.56, -12.27, 30.35], [-6.4, -13.62, 32.05], [-4.26, -12.3, 7.56], [-2.12, -13.52, 9.26], [-4.26, -14.75, 11.27], [-4.26, -12.3, 12.93], [-2.13, -13.53, 14.62], [-2.13, -11.07, 16.63], [-4.26, -12.3, 18.33], [-2.13, -13.53, 21.28], [-4.26, -14.76, 22.98], [-4.26, -12.3, 24.99], [-2.13, -13.53, 26.68], [-2.13, -11.09, 28.41], [-4.24, -12.3, 30.41], [-2.14, -13.52, 32.09], [-6.39, -8.61, 7.56], [-4.25, -9.84, 9.26], [-6.39, -11.06, 11.27], [-6.39, -8.61, 12.93], [-4.26, -9.84, 14.62], [-4.26, -7.38, 16.63], [-6.39, -8.61, 18.33], [-4.26, -9.84, 21.28], [-6.39, -11.07, 22.98], [-6.39, -8.61, 24.99], [-4.26, -9.84, 26.68], [-4.26, -7.39, 28.36], [-6.39, -8.58, 30.38], [-4.24, -9.82, 32.09], [-8.52, -4.92, 7.56], [-6.38, -6.15, 9.26], [-8.52, -7.38, 11.27], [-8.52, -4.92, 12.93], [-6.39, -6.15, 14.62], [-6.39, -3.69, 16.63], [-8.52, -4.92, 18.33], [-6.39, -6.15, 21.28], [-8.52, -7.38, 22.98], [-8.52, -4.92, 24.99], [-6.39, -6.15, 26.68], [-6.33, -3.72, 28.33], [-8.48, -4.88, 30.36], [-6.4, -6.15, 32.07], [-2.13, -8.61, 7.56], [-8.51, -9.84, 9.26], [-2.13, -11.06, 11.27], [-2.13, -8.61, 12.93], [-8.52, -9.84, 14.62], [-8.52, -7.38, 16.63], [-2.13, -8.61, 18.33], [-8.52, -9.84, 21.28], [-2.13, -11.07, 22.98], [-2.13, -8.61, 24.99], [-8.52, -9.84, 26.68], [-8.51, -7.39, 28.37], [-2.08, -8.63, 30.34], [-8.53, -9.85, 32.07], [-4.26, -4.92, 7.56], [-2.12, -6.15, 9.26], [-4.26, -7.38, 11.27], [-4.26, -4.92, 12.93], [-2.13, -6.15, 14.62], [-2.13, -3.69, 16.63], [-4.26, -4.92, 18.33], [-2.13, -6.15, 21.28], [-4.26, -7.38, 22.98], [-4.26, -4.92, 24.99], [-2.13, -6.15, 26.68], [-2.12, -3.69, 28.37], [-4.3, -4.84, 30.35], [-2.0, -6.12, 31.99], [-6.39, -1.23, 7.56], [-4.25, -2.46, 9.26], [-6.39, -3.69, 11.27], [-6.39, -1.23, 12.93], [-4.26, -2.46, 14.62], [-4.26, 0.0, 16.63], [-6.39, -1.23, 18.33], [-4.26, -2.46, 21.28], [-6.39, -3.69, 22.98], [-6.39, -1.23, 24.99], [-4.26, -2.46, 26.68], [-6.42, -18.45, 28.31], [-6.41, -1.21, 30.35], [-4.26, -2.45, 32.09], [-2.13, -1.23, 7.56], [-8.51, -2.46, 9.26], [-2.13, -3.69, 11.27], [-2.13, -1.23, 12.93], [-8.52, -2.46, 14.62], [0.0, 0.0, 16.63], [-2.13, -1.23, 18.33], [-8.52, -2.46, 21.28], [-2.13, -3.69, 22.98], [-2.13, -1.23, 24.99], [-8.52, -2.46, 26.68], [-10.65, -18.44, 28.35], [-2.15, -1.26, 30.4], [-8.6, -2.41, 32.05], [-6.39, -15.99, 7.56], [-4.25, -17.21, 9.26], [-6.39, -18.44, 11.27], [-6.39, -15.99, 12.93], [-4.26, -17.22, 14.62], [-4.26, -14.76, 16.63], [-6.39, -15.99, 18.33], [-4.26, -17.22, 21.28], [-6.39, -18.45, 22.98], [-6.39, -15.99, 24.99], [-4.26, -17.22, 26.68], [-4.26, -14.77, 28.38], [-6.37, -16.06, 30.32], [-4.27, -17.23, 32.1], [-2.13, -15.99, 7.56], [-8.51, -17.21, 9.26], [-10.65, -18.44, 11.27], [-2.13, -15.99, 12.93], [-8.52, -17.22, 14.62], [-8.52, -14.76, 16.63], [-2.13, -15.99, 18.33], [-8.52, -17.22, 21.28], [-10.65, -18.45, 22.98], [-2.13, -15.99, 24.99], [-8.52, -17.22, 26.68], [-8.53, -14.77, 28.37], [-2.14, -15.99, 30.37], [-8.5, -17.31, 32.02], [-8.73, -5.41, 55.67], [-6.62, -2.79, 56.47], [-1.89, -5.78, 55.76], [-8.81, -3.14, 55.17], [-5.59, -0.63, 55.22], [-4.77, -17.67, 55.09], [-2.42, -4.29, 55.16], [-5.55, -2.36, 55.29], [-0.04, -0.22, 54.92], [-2.04, -6.88, 54.43], [-2.01, -1.71, 54.13], [-4.95, -6.44, 54.33], [-1.58, -0.12, 54.25], [-8.77, -17.82, 53.77], [-6.69, -2.71, 53.96], [-8.77, -3.9, 53.12], [-8.54, -6.79, 52.93], [-5.02, -5.85, 52.81], [-3.64, -17.84, 52.75], [-4.46, -4.32, 52.57], [-6.83, -17.64, 52.32], [-6.57, -5.66, 52.26], [-1.73, -3.89, 52.15], [-4.76, -1.73, 52.03], [-4.22, -6.98, 51.89], [-1.6, -5.52, 51.69], [-6.47, -3.08, 51.75], [-7.39, -0.88, 51.68], [-4.07, -0.43, 51.2], [-1.05, -3.0, 50.85], [-8.22, -7.27, 50.71], [-8.47, -0.6, 50.38], [-5.1, -0.06, 49.9], [-2.86, -7.19, 49.84], [-7.85, -4.8, 49.73], [-5.19, -3.1, 49.65], [-9.92, -17.75, 49.52], [-7.73, -6.45, 49.31], [-2.85, -4.42, 49.35], [-7.91, -1.82, 49.24], [-4.98, -5.78, 49.07], [-2.37, -1.23, 48.86], [-4.4, -4.27, 48.79], [-0.81, -3.46, 48.66], [-9.26, -6.61, 48.49], [-2.93, -7.59, 47.61], [-6.07, -1.51, 47.45], [-2.47, -0.7, 47.31], [-4.49, -3.75, 47.24], [-4.02, -17.64, 47.03], [-7.49, -3.15, 46.87], [-4.02, -0.55, 46.76], [-4.47, -7.74, 46.79], [-7.6, -5.67, 46.58], [-1.69, -1.87, 46.44], [-7.55, -0.17, 46.38], [-0.82, -7.01, 46.26], [-1.76, -4.91, 46.2], [-6.92, -4.38, 45.72], [-3.99, -6.95, 45.36], [-5.76, -2.0, 45.27], [-2.82, -4.58, 44.91], [-7.98, -4.04, 44.43], [-0.4, -1.94, 44.37], [-7.52, -18.0, 44.26], [-8.06, -7.08, 44.18], [-2.14, -3.28, 44.04], [-5.28, -1.21, 43.84], [-2.53, -17.62, 43.87], [-2.26, -5.8, 43.76], [-2.53, -0.53, 43.6], [-5.24, -5.2, 43.39], [-4.08, -17.47, 43.32], [-3.68, -7.44, 43.18], [-6.81, -1.36, 43.02], [-0.48, -2.34, 42.14], [-8.94, -5.48, 41.98], [-5.34, -4.68, 41.83], [-7.36, -7.73, 41.76], [-4.76, -3.17, 41.56], [-1.84, -7.13, 41.39], [-6.89, -4.53, 41.29], [-2.02, -2.49, 41.32], [-5.15, -0.42, 41.11], [-4.56, -5.85, 40.97], [-1.9, -4.14, 40.9], [-6.88, -1.76, 40.78], [-9.96, -18.11, 40.73], [-6.6, -17.57, 40.25], [-1.51, -1.72, 39.89], [-8.6, -6.03, 39.83], [-2.51, -17.77, 39.44], [-7.69, -17.28, 38.98], [-3.28, -5.9, 38.91], [-8.24, -3.62, 38.67], [-5.43, -1.91, 38.78], [-5.08, -7.21, 38.64], [-8.11, -5.3, 38.38], [-3.1, -3.33, 38.31], [-8.24, -0.54, 38.32], [-5.3, -4.57, 38.15], [-2.84, -0.22, 37.71], [-4.68, -3.07, 37.87], [-1.14, -2.14, 37.58], [-1.1, -5.57, 37.56], [-3.31, -6.35, 36.74], [-6.34, -0.29, 36.77], [-4.97, -18.12, 36.14], [-4.78, -2.53, 36.33], [-7.76, -7.12, 35.78], [-7.64, -1.97, 36.12], [-6.54, -17.98, 35.55], [-4.66, -6.69, 35.63], [-8.95, -3.99, 35.32], [-1.9, -0.72, 35.32], [-9.65, -17.55, 35.37], [-1.36, -6.04, 35.33], [-7.25, -3.61, 35.5], [-3.78, -6.25, 34.3], [-6.66, -3.39, 34.01], [-5.53, -14.63, 55.67], [-3.43, -12.01, 56.47], [-7.21, -15.0, 55.76], [-5.61, -12.36, 55.17], [-2.4, -9.86, 55.22], [-7.97, -8.44, 55.09], [-7.74, -13.52, 55.16], [-2.35, -11.58, 55.29], [-5.37, -9.44, 54.92], [-7.37, -16.1, 54.43], [-7.34, -10.94, 54.13], [-10.28, -15.66, 54.33], [-6.91, -9.34, 54.25], [-3.45, -8.6, 53.77], [-3.49, -11.94, 53.96], [-5.58, -13.13, 53.12], [-5.35, -16.02, 52.93], [-1.83, -15.07, 52.81], [-6.84, -8.62, 52.75], [-9.79, -13.54, 52.57], [-1.5, -8.42, 52.32], [-3.38, -14.88, 52.26], [-7.05, -13.11, 52.15], [-1.57, -10.95, 52.03], [-9.55, -16.2, 51.89], [-6.92, -14.74, 51.69], [-3.27, -12.31, 51.75], [-4.2, -10.11, 51.68], [-9.4, -9.66, 51.2], [-6.38, -12.23, 50.85], [-5.03, -16.49, 50.71], [-5.27, -9.82, 50.38], [-1.91, -9.28, 49.9], [-8.18, -16.41, 49.84], [-4.65, -14.03, 49.73], [-2.0, -12.33, 49.65], [-4.59, -8.53, 49.52], [-4.54, -15.68, 49.31], [-8.18, -13.64, 49.35], [-4.71, -11.04, 49.24], [-1.79, -15.0, 49.07], [-7.69, -10.45, 48.86], [-9.73, -13.49, 48.79], [-6.14, -12.69, 48.66], [-6.07, -15.83, 48.49], [-8.26, -16.81, 47.61], [-2.88, -10.73, 47.45], [-7.79, -9.93, 47.31], [-9.82, -12.98, 47.24], [-7.22, -8.42, 47.03], [-4.29, -12.38, 46.87], [-9.35, -9.78, 46.76], [-9.79, -16.96, 46.79], [-4.41, -14.89, 46.58], [-7.02, -11.09, 46.44], [-4.35, -9.39, 46.38], [-6.14, -16.23, 46.26], [-7.09, -14.13, 46.2], [-3.73, -13.6, 45.72], [-9.32, -16.17, 45.36], [-2.57, -11.22, 45.27], [-8.15, -13.8, 44.91], [-4.78, -13.26, 44.43], [-5.73, -11.17, 44.37], [-2.2, -8.78, 44.26], [-4.87, -16.3, 44.18], [-7.46, -12.51, 44.04], [-2.08, -10.43, 43.84], [-5.73, -8.4, 43.87], [-7.59, -15.02, 43.76], [-7.85, -9.76, 43.6], [-2.05, -14.43, 43.39], [-7.28, -8.25, 43.32], [-9.01, -16.66, 43.18], [-3.62, -10.58, 43.02], [-5.8, -11.56, 42.14], [-5.75, -14.71, 41.98], [-2.15, -13.9, 41.83], [-4.17, -16.95, 41.76], [-1.57, -12.39, 41.56], [-7.16, -16.35, 41.39], [-3.7, -13.75, 41.29], [-7.34, -11.71, 41.32], [-1.95, -9.65, 41.11], [-9.89, -15.07, 40.97], [-7.23, -13.36, 40.9], [-3.69, -10.98, 40.78], [-4.63, -8.89, 40.73], [-1.27, -8.35, 40.25], [-6.9, -10.9, 39.91], [-5.44, -15.22, 39.8], [-5.7, -8.55, 39.44], [-2.38, -8.08, 38.97], [-8.61, -15.15, 38.87], [-5.09, -12.76, 38.78], [-2.31, -11.23, 38.71], [-10.41, -16.43, 38.64], [-4.86, -14.41, 38.42], [-8.48, -12.55, 38.28], [-4.99, -9.8, 38.38], [-2.1, -13.85, 37.91], [-8.07, -9.1, 37.68], [-1.52, -12.32, 37.73], [-6.53, -11.37, 37.66], [-6.32, -14.66, 37.51], [-8.46, -15.7, 36.74], [-3.19, -9.59, 36.89], [-8.19, -8.71, 36.08], [-1.56, -11.64, 36.25], [-4.46, -16.54, 36.07], [-4.5, -11.34, 36.24], [-1.31, -8.58, 35.66], [-9.7, -15.83, 35.48], [-4.29, -13.86, 35.25], [-7.36, -9.8, 35.23], [-4.58, -8.4, 35.66], [-6.31, -15.11, 35.34], [-4.94, -12.34, 34.87], [-8.69, -15.24, 34.3], [-6.53, -12.73, 35.43]], "largest_force_eV_per_A": 0.063}, "notes_on_the_results": {"warnings": ["Spin–orbit coupling may close or invert GeSb₂Te₄'s gap, so its edges may be out by a few tenths of an eV.", "Bi₂Se₃O₁₀'s bare levels, and so the dipole, are those of its partly filled plane, and may be far from a real surface's. So may the line-up, where the crystals hardly bond.", "The joined cell has rearranged, moving an atom of O in Bi₂Se₃O₁₀ by 2.5 Å, and another search could end elsewhere.", "Alone, the slab of Bi₂Se₃O₁₀ has rearranged, moving an atom of O by 2.3 Å. Its bare levels are that slab's, and the work is measured against it.", "The comparison with measurements had no search of the whole zone, and took every spin–orbit shift from r²SCAN, so it doesn't test how the edges of GeSb₂Te₄ and Bi₂Se₃O₁₀ are found here."]}, "run_times": ["structure search with the learned potential PET-MAD and D3 (380 atoms): 3,362 s on 16 vCPUs (AMD EPYC).", "r²SCAN+rVV10 potentials and edges of a bulk crystal in our DFT code, 2 runs (7 to 30 atoms): 12 to 18 s each on 16 vCPUs (AMD EPYC, Intel Xeon).", "HSE06 band edges of a bulk crystal in our DFT code (7 atoms): 31 s on 16 vCPUs (AMD EPYC).", "HSE06 band edges of a bulk crystal in our DFT code (30 atoms): 10 s on 60 vCPUs (AMD EPYC).", "r²SCAN+rVV10 relaxation of a slab in our DFT code, 2 runs (380 atoms): 2,526 to 3,731 s each on 60 vCPUs (AMD EPYC, Intel Xeon).", "r²SCAN+rVV10 single point of a slab in our DFT code, 2 runs (380 atoms): 1,966 to 3,895 s each on 60 vCPUs (Intel Xeon).", "r²SCAN+rVV10 relaxation of a slab in our DFT code, 3 runs (140 to 240 atoms): 242 to 834 s each on 16 vCPUs (AMD EPYC).", "r²SCAN+rVV10 single point of a slab in our DFT code, 3 runs (140 to 240 atoms): 380 to 584 s each on 16 vCPUs (Intel Xeon).", "HSE06 band edges of GeSb₂Te₄, at listed points and over the zone, in our DFT code (7 atoms): 35 s on 16 vCPUs (Intel Xeon).", "HSE06 band edges of GeSb₂Te₄ over the zone, without and with spin–orbit coupling, each started from r²SCAN, in our DFT code (7 atoms): 131 s on 16 vCPUs (Intel Xeon).", "HSE06 band edges of Bi₂Se₃O₁₀, at listed points and over the zone, in our DFT code (30 atoms): 31 s on 16 vCPUs (Intel Xeon).", "HSE06 band edges of Bi₂Se₃O₁₀ over the zone, without and with spin–orbit coupling, each started from r²SCAN, in our DFT code (30 atoms): 659 s on 16 vCPUs (Intel Xeon)."]}